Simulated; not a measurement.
{"subject": "Segregation of F to the Σ11 (113)[1-10] symmetric tilt boundary of Au (fcc)", "series": ["Guests at the Σ11 (113)[1-10] symmetric tilt boundary of Au (fcc), in which the guest changes", "F at the grain boundaries of Au (fcc), in which the boundary changes", "F at the Σ11 (113)[1-10] symmetric tilt boundary of fcc metals, in which the host changes"], "method": "Plane-wave PAW r²SCAN in our DFT code, at a cutoff of 570 eV, with no spin–orbit coupling, zero-point energy or entropy. The periodic cell has 110 sites and one guest for every 0.71 nm² of the boundary, 8.7 Å from its images. Its size is fixed, and its second boundary, whose atoms are held, is 13.8 Å away. The learned potential PET-MAD proposed forms at the boundary from 47 starts. r²SCAN relaxed 7 of those forms, mostly the likeliest to be lowest. The perfect crystal, in a cell of 108 sites, was searched likewise. The starts had the guest both on sites and in holes, and an atom that it replaces goes to the perfect crystal. A guest beside a vacancy wasn't tried, and a large one may lie lower there. Relaxations ran to 0.015 eV/Å, looser than the program's default, on 6 k-points with a Gaussian smearing of 0.25 eV. Each energy is a single point on 29 k-points, at a smearing of 0.15 eV, with a search for lower electronic states, extrapolated to no smearing. In those the program solves a few k-points and interpolates to the rest, which isn't its default, and the search's trials take a coarser mesh. The other cells' meshes are about as dense. The other methods are such single points on r²SCAN's lowest structures, scaled to their own volume of Au: PBEsol (510 eV, lengths × 0.9893) and RPBE (510 eV, lengths × 1.0183). Neighbours are an element's atoms up to 1.25 times as far as its nearest. A segregation energy is a form's energy less that of the guest's lowest form in the perfect crystal, so a negative one means that the boundary binds it. Whether the guest would dissolve or precipitate isn't tested.", "known_errors": "In our tests on 14 cases in metals, twice the area moved the lowest segregation energy by 0.04 eV on average (6% of the mean size, and at most 0.20 eV), and the change in the work of separation by 0.05 eV on average (5% of the mean size, and at most 0.39 eV). Harder searches on other potentials found a form over 0.05 eV lower, in the bulk or at the boundary, in none of 40 random cases, and on the faces in 1 of 40.", "lab_check": "This sort missed its lab check, of segregation energies in metals. Differences between guests' enthalpies in one metal were off by 0.43 eV, or 139% of their measured size. The median of three of our higher-energy boundaries stood for a polycrystal. Ours is the lowest site's energy at 0 K, while a measurement is made hot, and averages over many sites.", "clean_boundary": {"method": "r²SCAN", "crystal": "fcc", "sigma": 11, "disorientation_deg": 50.48, "energy_J_m2": 0.129, "excess_volume_A": 0.14, "work_of_separation_J_m2": 2.0, "roomiest_hole_radius_A": 2.22, "roomiest_hole_radius_in_the_bulk_A": 2.06, "repeat_in_coincidence_cells": 1, "found_by": "A search of 3,383 trials on interatomic potentials, ranked by the learned PET-MAD, varied the grains' slide, the boundary's number of atoms and its repeat, at the crystal's composition. r²SCAN relaxed the lowest candidates, and this is the lowest of those that ended soundly, or the simplest that ties with it."}, "in_the_perfect_crystal": [{"form": "in place of Au", "r²SCAN": {"site_without_the_guest": {"neighbours": "12 Au at a mean 2.92 Å", "Voronoi_volume_A3": 17.5}, "guest_to_neighbours_A": {"Au": [2.88, 2.88, 2.88, 2.88, 2.88, 2.88, 2.88, 2.88, 2.88, 2.88, 2.88, 2.89]}, "guest_Voronoi_volume_A3": 16.9, "largest_move_of_the_host_A": 0.04, "guest_Bader_charge_e": -0.7}}, {"form": "interstitial", "r²SCAN": {"nearest_site_of_the_clean_cell_A": 1.78, "guest_to_neighbours_A": {"Au": [2.25, 2.25, 2.25, 2.25]}, "guest_Voronoi_volume_A3": 15.1, "largest_move_of_the_host_A": 0.47, "guest_Bader_charge_e": -0.68, "above_the_lowest_eV": 0.92}}], "at_the_boundary": [{"form": "in place of Au, 1.4 Å from the plane", "such_places_per_nm2": 14.18, "r²SCAN": {"site_without_the_guest": {"neighbours": "11 Au at a mean 2.90 Å", "Voronoi_volume_A3": 18.0}, "guest_off_that_site_A": 0.54, "guest_to_neighbours_A": {"Au": [2.3, 2.58, 2.82, 2.82]}, "guest_Voronoi_volume_A3": 18.0, "largest_move_of_the_host_A": 0.13, "guest_Bader_charge_e": -0.69, "segregation_energy_eV": -0.12}}, {"form": "in place of Au, 3.8 Å from the plane (the tightest site)", "such_places_per_nm2": 14.18, "r²SCAN": {"site_without_the_guest": {"neighbours": "12 Au at a mean 2.92 Å", "Voronoi_volume_A3": 17.5}, "guest_to_neighbours_A": {"Au": [2.78, 2.78, 2.87, 2.88, 2.88, 2.89, 2.89, 2.91, 2.91, 2.92, 2.92, 2.93]}, "guest_Voronoi_volume_A3": 16.9, "largest_move_of_the_host_A": 0.06, "guest_Bader_charge_e": -0.7, "segregation_energy_eV": 0.0}}, {"form": "in place of Au, 2.5 Å from the plane", "such_places_per_nm2": 14.18, "r²SCAN": {"site_without_the_guest": {"neighbours": "12 Au at a mean 2.92 Å", "Voronoi_volume_A3": 17.6}, "guest_to_neighbours_A": {"Au": [2.8, 2.86, 2.86, 2.86, 2.86, 2.89, 2.89, 2.89, 2.89, 2.94, 2.94, 2.95]}, "guest_Voronoi_volume_A3": 17.0, "largest_move_of_the_host_A": 0.09, "guest_Bader_charge_e": -0.7, "segregation_energy_eV": 0.08}}, {"form": "in place of Au, on the plane (the roomiest site)", "such_places_per_nm2": 7.09, "r²SCAN": {"site_without_the_guest": {"neighbours": "12 Au at a mean 2.95 Å", "Voronoi_volume_A3": 18.5}, "guest_off_that_site_A": 0.66, "guest_to_neighbours_A": {"Au": [2.48, 2.49, 2.89, 2.89, 2.9, 2.9, 2.94, 2.95]}, "guest_Voronoi_volume_A3": 18.4, "largest_move_of_the_host_A": 0.09, "guest_Bader_charge_e": -0.69, "segregation_energy_eV": 0.09}}, {"form": "interstitial, on the plane", "such_places_per_nm2": 7.09, "r²SCAN": {"nearest_site_of_the_clean_cell_A": 1.72, "guest_to_neighbours_A": {"Au": [2.31, 2.37, 2.37, 2.38, 2.38]}, "guest_Voronoi_volume_A3": 15.2, "largest_move_of_the_host_A": 0.6, "guest_Bader_charge_e": -0.69, "segregation_energy_eV": 0.47}}, {"form": "interstitial, on the plane", "such_places_per_nm2": 7.09, "r²SCAN": {"nearest_site_of_the_clean_cell_A": 1.89, "guest_to_neighbours_A": {"Au": [2.32, 2.34, 2.52, 2.54, 2.56, 2.59, 2.72, 2.82]}, "guest_Voronoi_volume_A3": 13.6, "largest_move_of_the_host_A": 0.43, "guest_Bader_charge_e": -0.7, "segregation_energy_eV": 0.54}}], "lowest_form": {"segregation_energy_eV": {"r²SCAN": -0.12, "PBEsol": -0.16, "RPBE": -0.16}, "agreement": "The methods agree on the sign. In r²SCAN, PBEsol and RPBE the boundary binds the guest. They span 0.04 eV, or 25% of the largest.", "second_code": "On the same structures and the relaxations' k-points, VASP's r²SCAN differs from our DFT code's by +0.004 eV, or 3.3% of the value."}, "cohesion": {"method": "The cell is parted at the weakest cut that was found for the clean boundary (others may be as weak) by 13 Å of vacuum, with a dipole correction, and relaxed. The change in the work of separation is the guest's energy on the faces less that in its lowest form at the boundary (Rice and Wang's measure), so a positive one strengthens it and a negative one embrittles it. This is ideal brittle parting, with no plasticity, and it matters only as far as the guest gathers there. r²SCAN relaxed 6 of the potential's forms on the faces.", "lab_check": "This sort passed its lab check, of the sign of a guest's effect on cohesion in metals. Most of those measurements are loose, and the size of the change is unchecked.", "with_the_guest_in_its_lowest_form_on_or_just_under_either_face": {"form": "added, 1.5 Å beyond the outermost plane of a face", "r²SCAN": {"guest_to_neighbours_A": {"Au": [2.19, 2.19]}, "largest_move_of_the_host_A": 0.3, "guest_Bader_charge_e": -0.65, "change_in_work_function_eV": 0.59, "segregation_energy_eV": -1.19}, "change_in_work_of_separation_eV_per_guest": {"r²SCAN": -1.07, "PBEsol": -1.34, "RPBE": -1.07}, "at_this_coverage": {"r²SCAN": {"J_m2": -0.24, "percent_of_the_clean_work": -12.2}}, "agreement": "The methods agree on the sign. In r²SCAN, PBEsol and RPBE it lowers the work of separation of the boundary. They span 0.27 eV, or 20% of the largest."}, "with_the_guest_left_where_that_cut_finds_it": {"form": "1.0 Å beyond the outermost plane of a face, with one Au site left empty 3.4 Å away", "r²SCAN": {"site_without_the_guest": {"neighbours": "7 Au at a mean 2.84 Å"}, "guest_off_that_site_A": 3.41, "guest_to_neighbours_A": {"Au": [2.19, 2.25]}, "largest_move_of_the_host_A": 0.3, "guest_Bader_charge_e": -0.65, "change_in_work_function_eV": 0.42, "segregation_energy_eV": -0.8}, "change_in_work_of_separation_eV_per_guest": {"r²SCAN": -0.68, "PBEsol": -0.88, "RPBE": -0.74}, "at_this_coverage": {"r²SCAN": {"J_m2": -0.15, "percent_of_the_clean_work": -7.7}}, "agreement": "The methods agree on the sign. In r²SCAN, PBEsol and RPBE it lowers the work of this parting, which isn't the easiest. They span 0.20 eV, or 23% of the largest."}}, "structure": {"about": "The lowest form at the boundary, relaxed in r²SCAN, in Å, from the guest outwards. The boundary is normal to z.", "cell": [[7.291, 4.836, 0.0], [-7.291, 4.836, 0.0], [0.0, 0.0, 27.644]], "atoms": "F 0.00 0.00 0.00; Au 0.00 -0.46 2.26; Au 0.00 2.40 0.93; Au -1.45 1.85 -1.56; Au 1.45 1.85 -1.56; Au -2.89 -0.35 -0.43; Au 2.89 -0.35 -0.43; Au -1.48 -2.62 0.94; Au 1.48 -2.62 0.94; Au -1.42 -0.77 -2.81; Au 1.43 -0.77 -2.81; Au 0.00 -2.90 -1.51; Au -2.90 -0.41 2.30; Au 2.90 -0.41 2.29; Au -2.90 2.24 0.93; Au 2.90 2.24 0.93; Au -1.44 1.80 3.42; Au 1.44 1.80 3.43; Au 0.00 1.41 -4.05; Au 0.00 -3.05 3.44; Au 0.00 4.04 -2.89; Au -4.38 1.87 -1.55; Au 4.38 1.87 -1.55; Au -1.44 -0.83 4.74; Au 1.45 -0.83 4.74; Au -2.91 1.42 -4.06; Au 2.91 1.42 -4.06; Au -4.35 -0.78 -2.89; Au 4.35 -0.78 -2.89; Au 0.00 -1.21 -5.32; Au -1.45 -3.40 -4.04; Au 1.45 -3.40 -4.04; Au -4.36 1.81 3.46; Au 4.36 1.81 3.46; Au -5.84 -0.34 -0.45; Au 5.84 -0.34 -0.45; Au 0.00 1.40 5.95; Au -2.91 -1.22 -5.35; Au 2.92 -1.22 -5.35; Au 0.00 4.01 4.78; Au -5.81 -0.39 2.32; Au 5.81 -0.39 2.32; Au -4.37 -0.83 4.78; Au 4.37 -0.83 4.78; Au -1.46 3.62 -5.35; Au 1.46 3.62 -5.35; Au -2.90 1.39 5.96; Au 2.91 1.39 5.96; Au -1.45 0.99 -6.55; Au 1.46 0.99 -6.55; Au -1.46 -3.44 5.96; Au 1.46 -3.44 5.96; Au 0.00 -1.24 7.23; Au 0.00 -3.84 -6.54; Au -2.91 -1.24 7.23; Au 2.91 -1.24 7.23; Au -4.37 0.99 -6.55; Au 4.37 0.99 -6.55; Au -1.45 -1.64 -7.83; Au 1.46 -1.64 -7.83; Au -1.46 3.60 7.25; Au 1.46 3.60 7.25; Au 0.00 3.19 -7.84; Au -1.46 0.97 8.45; Au 1.46 0.97 8.45; Au 0.00 0.57 -9.04; Au -4.38 -1.65 -7.84; Au 4.38 -1.65 -7.84; Au 0.00 -3.86 8.45; Au -2.92 0.57 -9.03; Au 2.92 0.57 -9.03; Au -4.37 0.97 8.45; Au 4.37 0.97 8.45; Au -1.46 -1.66 9.73; Au 1.46 -1.66 9.73; Au 0.00 3.18 9.74; Au 0.00 -2.07 -10.35; Au -5.83 0.57 -9.03; Au 5.83 0.57 -9.03; Au -4.37 -1.66 9.73; Au 4.37 -1.66 9.73; Au -1.46 2.76 -10.36; Au 1.46 2.76 -10.36; Au 0.00 0.56 10.93; Au -2.91 -2.07 -10.35; Au 2.92 -2.07 -10.35; Au -2.92 0.56 10.93; Au 2.92 0.56 10.93; Au -1.46 0.14 -11.51; Au 1.46 0.14 -11.51; Au -4.37 0.14 -11.51; Au 4.37 0.14 -11.51; Au -5.83 0.56 10.93; Au 5.83 0.56 10.93; Au 0.00 -2.08 12.25; Au 0.00 -4.70 -11.51; Au -1.46 2.76 12.25; Au 1.46 2.76 12.25; Au -2.91 -2.08 12.25; Au 2.92 -2.08 12.25; Au 0.00 2.35 -12.88; Au -1.46 -2.49 -12.88; Au 1.46 -2.49 -12.88; Au -2.92 2.35 -12.88; Au 2.92 2.35 -12.88; Au -1.46 0.14 13.40; Au 1.46 0.14 13.40; Au -4.37 0.14 13.40; Au 4.37 0.14 13.40; Au 0.00 -4.70 13.40"}, "run_times": ["relaxations with the learned potential PET-MAD, which propose the guest's sites, 4 runs (108 to 110 atoms): 119 to 225 s each on 16 vCPUs (AMD EPYC, Intel Xeon).", "r²SCAN relaxation in our DFT code (108 atoms): 144 s on 8 vCPUs (AMD EPYC).", "r²SCAN relaxation in our DFT code, 10 runs (108 to 111 atoms): 132 to 725 s each on 16 vCPUs (AMD EPYC, AMD EPYC 9755, Intel Xeon, Intel Xeon 6975P-C).", "r²SCAN relaxation in our DFT code, 13 runs (108 to 111 atoms): 11 to 33 s each on one H100.", "r²SCAN single point, with a search for lower electronic states, in our DFT code (108 atoms): 46 s on one H200.", "r²SCAN single point, with a search for lower electronic states, in our DFT code, 3 runs (108 to 110 atoms): 207 to 702 s each on 16 vCPUs (AMD EPYC, AMD EPYC 9755, Intel Xeon).", "PBEsol stresses of the perfect crystal, for its lattice, in our DFT code (1 atoms): 5 s on 16 vCPUs (AMD EPYC).", "PBEsol single point, with a search for lower electronic states, in our DFT code, 7 runs (108 to 111 atoms): 24 to 41 s each on one H100.", "RPBE stresses of the perfect crystal, for its lattice, in our DFT code (1 atoms): 8 s on 16 vCPUs (AMD EPYC).", "RPBE single point, with a search for lower electronic states, in our DFT code, 7 runs (108 to 111 atoms): 15 to 38 s each on one H100.", "r²SCAN single point, with a search for lower electronic states, in our DFT code, 9 runs (110 to 111 atoms): 46 to 68 s each on one H100."]}